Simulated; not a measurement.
{"series": "Single impacts of Xe on Si(100)-(2×1), with one Cl on each dimer atom, along the normal, aimed at point 1 of an evenly scattered sequence", "what_changes": "the impact's energy", "about": "These values are gathered from the members' own records, and the series may have further members that aren't given here. A pair of members is compared in the methods that have both. The methods disagree on it if two put it in opposite orders, each by more than any stated margin, and it's otherwise too close to tell if one is within that margin. Signs are counted likewise. A percentage is null where the mean size is within the margin. Agreement between methods doesn't show that they're right.", "quantities": [{"quantity": "the projectile's greatest depth beneath the host's highest atom, in Å", "methods_and_checks": ["Each value is from one trajectory of a neutral atom into a slab at rest, by Born–Oppenheimer dynamics in VASP in the functional that is named. It hasn't been checked against measurements."], "members": [{"member": "25 eV", "note": "Its own record lists a doubt.", "r²SCAN": 3.53}, {"member": "50 eV", "note": "Its own record lists a doubt.", "r²SCAN": 7.43}]}, {"quantity": "the greatest kinetic energy of any of the slab's atoms, in eV", "methods_and_checks": ["Each value is from one trajectory of a neutral atom into a slab at rest, by Born–Oppenheimer dynamics in VASP in the functional that is named. It hasn't been checked against measurements."], "members": [{"member": "25 eV", "note": "Its own record lists a doubt.", "r²SCAN": 4.1}, {"member": "50 eV", "note": "Its own record lists a doubt.", "r²SCAN": 17.06}]}, {"quantity": "the potential energy at the step with the greatest force on the projectile, in eV", "methods_and_checks": ["Single points in VASP on structures from one r²SCAN trajectory for each member, counted from the slab at rest and the projectile far away. All the methods share those structures, and what an impact leaves is partly chance, so their agreement doesn't make a jump between members a trend. No such energy has been checked against a measurement."], "members": [{"member": "25 eV", "note": "Its own record lists a doubt.", "r²SCAN": 9.38, "r²SCAN+rVV10": 9.01, "PBEsol": 8.13, "RPBE": 10.03}, {"member": "50 eV", "note": "Its own record lists a doubt.", "r²SCAN": 15.97, "r²SCAN+rVV10": 15.62, "PBEsol": 14.58, "RPBE": 16.62, "HSE06": 15.99}], "agreement": {"margin": 0.2, "all methods": {"on_each_member's_sign": {"agree": 2, "disagree": 0}, "on_each_pair's_order": {"agree": 1, "disagree": 0}}, "r²SCAN+rVV10 against r²SCAN": {"on_each_member's_sign": {"agree": 2, "disagree": 0}, "on_each_pair's_order": {"agree": 1, "disagree": 0}, "mean_difference": -0.36, "mean_absolute_difference_as_percent_of_the_mean_size": 2.8, "mean_absolute_difference_in_changes_between_members_as_percent_of_their_mean_size": 0.3}, "PBEsol against r²SCAN": {"on_each_member's_sign": {"agree": 2, "disagree": 0}, "on_each_pair's_order": {"agree": 1, "disagree": 0}, "mean_difference": -1.32, "mean_absolute_difference_as_percent_of_the_mean_size": 10.4, "mean_absolute_difference_in_changes_between_members_as_percent_of_their_mean_size": 2.1}, "RPBE against r²SCAN": {"on_each_member's_sign": {"agree": 2, "disagree": 0}, "on_each_pair's_order": {"agree": 1, "disagree": 0}, "mean_difference": 0.65, "mean_absolute_difference_as_percent_of_the_mean_size": 5.1, "mean_absolute_difference_in_changes_between_members_as_percent_of_their_mean_size": 0.0}}}]}